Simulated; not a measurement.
{"material": "amorphous Sb₂₄Si₁₂S₆₄", "family": "chalcogenide glasses", "design": {"Ge": 0, "As": 0, "Sb": 24, "Si": 12, "Ga": 0, "chalcogens": {"S": 100}}, "nominal_atomic_percent": {"Sb": 24, "Si": 12, "S": 64.0}, "method": "One small cell of this glass. Two learned potentials were used, both NEPs fitted to r²SCAN-D3. The second is the first, fitted further with 1,739 structures of Sb with S, Se or Te. The second quenched this cell from the melt, at the density of its own larger glasses. The first's quench, which is also among the runs, only gave the glass's own record its density. r²SCAN-D3 in the DFT code relaxed the atoms without spin, with the volume held, and HSE06 was run on the result. A gap lies between a cell's highest filled and lowest empty levels at Γ. The gap without tail states leaves about four orbitals per hundred atoms out of each band. The formation energy is from the elements' crystals, with no correction. The quench is many orders of magnitude faster than any real melt's, and the glass has no hydrogen or pores, so a deposited film may be denser or lighter. This composition may crystallise or unmix when it is really melted. The potentials' structures are approximate, which can leave the gaps a little too narrow, and the second's haven't been compared with measurements. No glass with Sb and without Ge was compared with measurements.", "check_against_measurements": "None of these values has been checked against measurements.", "atoms_in_the_cell": {"S": 53, "Sb": 20, "Si": 10}, "shows_crystalline_order": false, "formation_energy_ev_per_atom": -0.369, "r2scan_gap_ev": null, "r2scan_gap_without_tail_states_ev": 2.417, "hse06_gap_ev": null, "hse06_gap_without_tail_states_ev": 2.967, "relaxation": {"converged": true, "largest_force_left_ev_per_angstrom": 0.031}, "structure_from_the_learned_potential": {"cubic_cell_side_angstrom": 13.379, "positions_angstrom": {"S": [[7.468, 7.056, 0.192], [0.837, 8.703, 11.694], [7.72, 4.544, 5.714], [8.432, 11.63, 2.006], [0.622, 10.659, 8.969], [6.467, 11.485, 8.044], [8.906, 11.438, 5.794], [4.578, 4.881, 12.212], [8.245, 1.545, 3.677], [3.615, 9.461, 9.597], [7.105, 10.163, 1.551], [2.205, 11.865, 11.8], [5.934, 7.153, 3.988], [7.172, 2.356, 0.248], [4.548, 5.175, 6.471], [11.613, 12.568, 0.754], [3.945, 3.06, 1.619], [12.686, 2.468, 1.813], [10.179, 9.311, 13.303], [1.756, 0.056, 1.325], [8.971, 5.693, 8.749], [7.693, 0.043, 10.831], [12.347, 10.73, 6.038], [2.453, 7.823, 5.302], [6.95, 9.63, 10.796], [1.872, 4.425, 4.318], [5.041, 10.364, 4.971], [7.152, 3.13, 10.255], [1.609, 2.761, 12.437], [1.471, 5.722, 7.627], [3.2, 13.031, 8.581], [1.486, 5.641, 10.89], [11.092, 11.738, 10.804], [13.061, 0.526, 7.662], [11.794, 7.033, 9.85], [3.591, 3.22, 9.541], [0.042, 5.773, 0.632], [11.684, 0.223, 4.505], [9.403, 7.726, 2.828], [5.3, 0.101, 2.124], [4.614, 1.075, 12.139], [6.264, 8.082, 7.562], [4.422, 9.19, 12.97], [1.493, 9.811, 1.483], [1.66, 12.704, 5.305], [8.373, 1.226, 7.12], [11.607, 6.287, 6.392], [0.182, 3.533, 5.242], [9.356, 9.271, 8.4], [5.084, 1.781, 5.778], [12.041, 3.851, 8.39], [10.871, 1.867, 12.018], [10.004, 4.631, 0.739]], "Sb": [[9.55, 11.638, 12.889], [9.446, 7.624, 10.221], [2.396, 7.975, 0.077], [9.368, 2.731, 5.512], [4.025, 8.618, 3.547], [11.924, 4.764, 2.292], [10.74, 11.336, 4.236], [7.105, 0.099, 5.319], [5.409, 4.838, 9.887], [2.71, 10.782, 7.704], [8.187, 5.678, 2.093], [13.147, 4.341, 12.032], [5.599, 3.88, 4.646], [3.178, 1.105, 2.939], [1.988, 1.104, 7.014], [5.82, 11.788, 10.408], [3.217, 11.323, 0.611], [12.494, 0.014, 11.858], [7.021, 8.949, 5.367], [10.544, 1.562, 1.066]], "Si": [[2.619, 5.728, 5.834], [13.002, 12.719, 5.926], [11.03, 5.719, 8.374], [1.869, 10.147, 10.612], [2.816, 4.075, 11.324], [7.264, 9.614, 8.675], [8.542, 8.639, 1.101], [6.618, 1.658, 11.685], [5.224, 1.662, 0.724], [13.115, 4.85, 6.835]]}}, "structure_relaxed_by_dft": {"cubic_cell_side_angstrom": 13.379, "positions_angstrom": {"S": [[7.206, 7.283, 0.21], [0.638, 8.821, 11.953], [7.886, 4.872, 5.57], [8.717, 11.834, 1.982], [0.275, 10.652, 9.125], [6.576, 11.298, 8.408], [8.808, 11.115, 5.843], [4.93, 4.526, 11.709], [7.854, 1.687, 3.871], [3.27, 9.399, 9.604], [7.348, 10.36, 1.648], [2.031, 12.068, 11.704], [5.89, 6.843, 3.75], [7.265, 2.034, 0.332], [4.295, 5.346, 6.473], [11.829, 12.776, 0.676], [4.067, 3.313, 1.544], [12.782, 2.827, 1.89], [10.066, 9.435, 13.094], [1.574, 0.284, 1.299], [9.12, 5.388, 9.115], [7.401, 12.241, 12.007], [12.464, 10.542, 6.101], [2.465, 7.927, 4.389], [6.588, 8.707, 10.521], [1.53, 4.807, 4.121], [5.274, 10.316, 4.872], [7.004, 1.595, 10.074], [1.614, 2.978, 12.381], [1.302, 6.481, 7.177], [3.259, 12.686, 8.264], [1.859, 5.856, 10.799], [10.916, 11.995, 10.831], [13.006, 0.51, 7.364], [11.945, 7.069, 9.865], [3.336, 2.885, 9.346], [13.342, 6.232, 0.556], [11.469, 13.136, 4.265], [9.491, 7.601, 2.628], [5.031, 0.321, 2.614], [4.55, 0.843, 12.48], [6.81, 8.004, 7.196], [4.347, 9.462, 12.849], [1.64, 10.149, 1.728], [1.609, 12.631, 5.013], [8.985, 1.571, 7.158], [11.327, 6.137, 6.439], [0.441, 3.586, 5.409], [9.561, 9.298, 8.851], [5.356, 2.148, 6.583], [12.467, 3.953, 8.513], [10.725, 2.076, 12.048], [10.03, 4.615, 0.856]], "Sb": [[9.775, 11.865, 12.997], [9.59, 7.468, 10.486], [2.371, 8.283, 0.256], [9.444, 2.982, 5.228], [4.453, 8.752, 3.161], [12.009, 5.135, 2.245], [10.729, 10.784, 4.334], [7.122, 0.506, 5.937], [5.657, 3.652, 9.501], [2.236, 10.568, 7.597], [7.691, 5.914, 2.223], [13.327, 4.759, 11.901], [5.673, 3.948, 4.907], [2.85, 1.535, 2.897], [2.052, 0.89, 6.846], [5.299, 10.786, 10.56], [3.139, 11.732, 0.579], [12.431, 0.286, 11.803], [7.436, 9.131, 5.106], [10.539, 2.151, 1.12]], "Si": [[2.596, 6.119, 5.503], [12.944, 12.568, 5.701], [11.109, 5.634, 8.532], [1.573, 10.247, 10.748], [2.934, 4.04, 11.106], [7.437, 9.392, 8.667], [8.565, 8.673, 1.033], [6.627, 0.882, 12.003], [5.243, 1.675, 0.97], [13.141, 5.061, 6.811]]}}, "notes_on_the_results": {"why_null": "Values of r2scan_gap_ev and hse06_gap_ev that aren't known to be sound are left out."}, "run_times": ["the first learned potential's quench at 0.5 K/ps in LAMMPS, 4 melts to a run, 4 runs (400 atoms): 7,330 to 7,431 s each on 4 vCPUs (AMD EPYC).", "the second learned potential's quench at 0.5 K/ps in LAMMPS, 16 melts to a run: 5,338 s on 16 vCPUs (AMD EPYC).", "the second learned potential's quench of small cells in LAMMPS, 6 cells to a run: 124 s on 8 vCPUs (AMD EPYC).", "r²SCAN-D3 relaxation of the atoms in the DFT code, 6 cells to a run: 427 s on 16 vCPUs (Intel Xeon).", "HSE06 single point, 6 cells to a run: 97 s on 16 vCPUs (AMD EPYC).", "r²SCAN-D3 single point, 6 cells to a run: 47 s on 16 vCPUs (AMD EPYC)."]}